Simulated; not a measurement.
{"material": "P-62m CaP(10-10) on F-43m BP(110)", "family": "junctions of semiconductors and insulators", "design": {"substrate": "BP", "film": "CaP", "fit": 1}, "method": "One abrupt interface between two stoichiometric slabs in vacuum, at 0 K, with the film strained to the substrate. Each crystal was relaxed beforehand in r²SCAN+rVV10 in VASP. The learned potential PET-MAD ranked its faces and endings, and with D3 chose the arrangement, and but for a ferromagnet set the film's thinning and inner displacements and each slab's far face, which DFT holds as they are. r²SCAN+rVV10 in our DFT code (PAW, 480 eV, dipole correction) relaxed up to 6 Å on each side of the interface, and the same atoms of each slab alone, for up to three pairs of endings. The values are those of the pair with the highest work of separation less what its two cuts cost in the potential. Band edges are those of the unstrained bulk crystals in HSE06, plus any spin–orbit shift from r²SCAN in VASP, lined up by the atoms' potentials in each slab's middle, and followed to the interface along any field there.", "check_against_measurements": {"summary": "The valence offsets were compared with published measurements on 103 pairs, whatever face was measured, and the conduction offsets on 40, many of them derived from measured gaps. They were 0.91 and 0.93 eV off (root mean square). Half of the valence offsets were within 0.38 eV, but 19 missed by over 1 eV, and the worst by 3.9 eV. Sorted afterwards, those with a face that is said to be made neutral by a partly filled plane, or with a warning of a field, did no better than predicting no change, and those with a gap of over 6 eV were about 1.2 eV off. The work and the dipole are unchecked. About a fifth of the library was added after this comparison: most of its magnets, ordered alloys and semimetals, every crystal of over 24 atoms, and those with Pr, Nd or a noble gas.", "properties": {"valence offset": {"bar": "missed, with a mean error in a change of 0.92 eV, against a bar of 0.35 and 1.76 for predicting no change", "least_change_taken_as_resolved": "0.95 eV"}, "conduction offset": {"bar": "missed, with a mean error in a change of 0.70 eV, against a bar of 0.35 and 1.42 for predicting no change", "least_change_taken_as_resolved": "0.95 eV"}}}, "known_limit": "Our DFT code often warns that a k-mesh, which is shifted off Γ, lacks the crystal's symmetry. For 107 bulk crystals with that warning, the HSE06 gaps were within 0.1 eV of VASP's. Its effect on the slabs is untested.", "warnings": ["Nothing tests whether the two crystals would react, or whether this interface could be grown. Other faces, endings or oxygen contents can give very different values."], "caution": "Some of these results are doubtful; see the notes after them.", "substrate": {"formula": "BP", "space_group": "F-43m", "lattice_lengths_A": [4.527, 4.527, 4.527], "face": "(110)", "cells_in_the_ending": 1, "outer_planes_before_relaxing": "BP, BP at 1.6 Å", "hse06_gap_eV": 1.95, "spin_orbit_coupling_included": false, "bare_ionisation_energy_eV": 6.09, "bare_electron_affinity_eV": 4.14}, "film": {"formula": "CaP", "space_group": "P-62m", "lattice_lengths_A": [7.626, 7.626, 5.704], "face": "(10-10)", "cells_in_the_ending": 1, "outer_planes_before_relaxing": "CaP₂, Ca at 0.3 Å, Ca₂P₂ at 2.4 Å", "hse06_gap_eV": 1.03, "spin_orbit_coupling_included": false, "bare_ionisation_energy_eV": 3.26, "bare_electron_affinity_eV": 2.23}, "fit": "1 cell of CaP(10-10) on 3 of BP(110), with [0001] along [1-1-2], in 43.5 Å² and 132 atoms; the film is strained by +2.8% and −2.8% in the plane and −0.1% along its normal", "values": {"valence_offset_eV": 0.11, "conduction_offset_eV": -0.81, "work_of_separation_J_per_m2": 1.76, "shortest_distance_across_A": 2.05, "interface_dipole_eV": -2.72, "alignment": "between types I and II, as the two valence edges are nearly level"}, "standard_errors": {}, "definitions": {"valence_offset_eV": "The film's valence edge less the substrate's.", "conduction_offset_eV": "The film's conduction edge less the substrate's.", "work_of_separation_J_per_m2": "The energy to part the interface into two relaxed slabs, with the film still strained.", "shortest_distance_across_A": "The shortest distance between an atom of the substrate and one of the film.", "interface_dipole_eV": "How far joining raises the film's levels against the substrate's, from where a common vacuum level puts them."}, "search": ["the learned potential PET-MAD, with D3's dispersion, relaxed 32 placings, and has a work of separation of 1.94 J/m² for this one", "BP ends, before relaxing and in one cell of its face, in BP, BP at 1.6 Å", "CaP ends, before relaxing and in one cell of its face, in CaP₂, Ca at 0.3 Å, Ca₂P₂ at 2.4 Å"], "other_endings": [], "bonding": "shortest distance across 2.05 Å (P–B, the film's atom first); contacts within 1.17 times their covalent radii and 0.7 Å of both atoms' shortest: P–B 2.3 per nm² at 2.05 Å, P–P 2.3 per nm² at 2.19 Å, Ca–B 4.6 per nm² at 2.53–2.62 Å, Ca–P 6.9 per nm² at 2.94–3.04 Å", "structure": {"cell_A": [[3.201, 4.527, 0.0], [-6.402, 4.527, 0.0], [0.0, 0.0, 60.48]], "symbols": "B P B P B P B P B P B P B P B P B P B P B P B P B P B P B P B P B P B P B P B P B P B P B P B P B P B P B P B P B P B P B P B P B P B P B P B P B P B P B P B P B P B P Ca P P Ca Ca Ca P P Ca P P Ca Ca P P Ca Ca Ca P P Ca P P Ca Ca P P Ca Ca Ca P P Ca P P Ca Ca P P Ca Ca Ca P P Ca P P Ca", "substrate_atoms": 84, "positions_from_the_learned_potential_A": [[-1.6, 6.56, 7.21], [-3.2, 5.61, 6.74], [-3.2, 4.53, 8.46], [-4.8, 3.43, 8.48], [-1.6, 6.79, 10.1], [-3.2, 5.66, 10.08], [-3.2, 4.53, 11.69], [-1.6, 7.92, 11.69], [-1.6, 6.79, 13.29], [-3.2, 5.66, 13.29], [-3.2, 4.53, 14.89], [-4.8, 3.4, 14.89], [-1.6, 6.79, 16.49], [-3.2, 5.66, 16.49], [-3.2, 4.53, 18.09], [-4.8, 3.4, 18.09], [-1.6, 6.79, 19.69], [-3.2, 5.66, 19.69], [-3.2, 4.53, 21.29], [-4.8, 3.4, 21.29], [-1.6, 6.79, 22.89], [-3.2, 5.66, 22.88], [-3.2, 4.52, 24.45], [-1.6, 7.92, 24.49], [-1.61, 6.77, 26.09], [-3.22, 5.66, 26.06], [-3.26, 4.36, 27.4], [-1.63, 7.93, 27.81], [-4.8, 6.56, 7.21], [0.0, 1.09, 6.74], [0.0, 0.0, 8.46], [1.6, 3.43, 8.48], [-4.8, 6.79, 10.1], [0.0, 1.13, 10.08], [0.0, 0.0, 11.69], [1.6, 3.4, 11.69], [1.6, 2.26, 13.29], [-0.0, 1.13, 13.29], [0.0, 0.0, 14.89], [1.6, 3.4, 14.89], [1.6, 2.26, 16.49], [-0.0, 1.13, 16.49], [0.0, 0.0, 18.09], [1.6, 3.4, 18.09], [1.6, 2.26, 19.69], [-0.0, 1.13, 19.69], [0.0, 0.0, 21.29], [1.6, 3.4, 21.29], [1.6, 2.27, 22.89], [0.0, 1.14, 22.88], [-3.2, 9.05, 24.46], [1.6, 3.4, 24.49], [-4.8, 6.78, 26.07], [-0.0, 1.16, 26.06], [-3.22, 8.81, 27.29], [1.62, 3.29, 27.77], [-1.6, 2.03, 7.21], [0.0, 5.61, 6.74], [0.0, 4.53, 8.46], [-1.6, 3.43, 8.48], [-1.6, 2.26, 10.1], [0.0, 5.66, 10.08], [-0.0, 4.53, 11.69], [-1.6, 3.4, 11.69], [-1.6, 2.26, 13.29], [-0.0, 5.66, 13.29], [-0.0, 4.53, 14.89], [-1.6, 3.4, 14.89], [-1.6, 2.26, 16.49], [-0.0, 5.66, 16.49], [-0.0, 4.53, 18.09], [-1.6, 3.4, 18.09], [-1.6, 2.26, 19.69], [-0.0, 5.66, 19.69], [-0.0, 4.53, 21.29], [-1.6, 3.4, 21.29], [-1.6, 2.26, 22.9], [-0.0, 5.66, 22.9], [0.0, 4.53, 24.52], [-1.6, 3.4, 24.5], [-1.6, 2.26, 26.11], [0.01, 5.66, 26.16], [0.06, 4.54, 27.78], [-1.61, 3.47, 27.69], [0.65, 3.14, 53.74], [-3.02, 7.76, 53.68], [-4.95, 5.05, 53.69], [-3.54, 2.7, 53.53], [-0.39, 0.47, 51.5], [-3.04, 5.74, 51.57], [-0.12, 5.06, 51.65], [-1.42, 3.22, 51.65], [-3.38, 2.59, 49.51], [-3.01, 7.72, 49.37], [-4.9, 5.06, 49.38], [0.38, 3.33, 49.24], [-2.82, 5.59, 47.31], [0.19, 5.45, 47.18], [-1.7, 2.8, 47.18], [-0.17, 0.32, 47.03], [-3.57, 2.71, 44.98], [0.19, 3.45, 44.98], [-3.33, 7.32, 44.98], [-4.59, 5.46, 44.98], [-0.17, 0.32, 42.92], [0.19, 5.45, 42.78], [-1.7, 2.8, 42.78], [-2.82, 5.59, 42.64], [0.38, 3.33, 40.72], [-3.01, 7.72, 40.58], [-4.9, 5.07, 40.58], [-3.37, 2.59, 40.44], [-0.37, 0.44, 38.38], [-3.01, 5.72, 38.38], [-0.13, 5.05, 38.38], [-1.39, 3.2, 38.38], [-3.37, 2.58, 36.33], [-3.01, 7.72, 36.18], [-4.9, 5.06, 36.19], [0.38, 3.33, 36.05], [-2.81, 5.58, 34.18], [0.17, 5.45, 33.97], [-1.7, 2.81, 33.96], [-0.19, 0.34, 33.91], [-3.63, 2.74, 31.83], [0.22, 3.43, 31.82], [-3.32, 7.33, 31.91], [-4.6, 5.47, 31.85], [-0.13, 0.27, 29.89], [0.11, 5.38, 29.63], [-1.69, 2.58, 29.69], [-2.83, 5.78, 29.57]], "relaxed_positions_A": [[-1.6, 6.56, 7.21], [-3.2, 5.61, 6.74], [-3.2, 4.53, 8.46], [-4.8, 3.43, 8.48], [-1.6, 6.79, 10.1], [-3.2, 5.66, 10.08], [-3.2, 4.53, 11.69], [-1.6, 7.92, 11.69], [-1.6, 6.79, 13.29], [-3.2, 5.66, 13.29], [-3.2, 4.53, 14.89], [-4.8, 3.4, 14.89], [-1.6, 6.79, 16.49], [-3.2, 5.66, 16.49], [-3.2, 4.53, 18.09], [-4.8, 3.4, 18.09], [-1.6, 6.79, 19.69], [-3.2, 5.66, 19.69], [-3.2, 4.53, 21.29], [-4.8, 3.4, 21.29], [-1.6, 6.79, 22.9], [-3.2, 5.66, 22.88], [-3.2, 4.53, 24.47], [-1.6, 7.92, 24.51], [-1.64, 6.78, 26.11], [-3.21, 5.63, 26.07], [-3.22, 4.46, 27.55], [-1.57, 7.97, 27.83], [-4.8, 6.56, 7.21], [0.0, 1.09, 6.74], [0.0, 0.0, 8.46], [1.6, 3.43, 8.48], [-4.8, 6.79, 10.1], [0.0, 1.13, 10.08], [0.0, 0.0, 11.69], [1.6, 3.4, 11.69], [1.6, 2.26, 13.29], [0.0, 1.13, 13.29], [0.0, 0.0, 14.89], [1.6, 3.4, 14.89], [1.6, 2.26, 16.49], [0.0, 1.13, 16.49], [0.0, 0.0, 18.09], [1.6, 3.4, 18.09], [1.6, 2.26, 19.69], [0.0, 1.13, 19.69], [0.0, 0.0, 21.29], [1.6, 3.4, 21.29], [1.59, 2.26, 22.89], [-0.0, 1.13, 22.88], [-3.21, 9.04, 24.45], [1.59, 3.38, 24.5], [-4.8, 6.75, 26.07], [-0.01, 1.13, 26.06], [-3.2, 8.77, 27.3], [1.62, 3.25, 27.78], [-1.6, 2.03, 7.21], [0.0, 5.61, 6.74], [0.0, 4.53, 8.46], [-1.6, 3.43, 8.48], [-1.6, 2.26, 10.1], [0.0, 5.66, 10.08], [0.0, 4.53, 11.69], [-1.6, 3.4, 11.69], [-1.6, 2.26, 13.29], [0.0, 5.66, 13.29], [0.0, 4.53, 14.89], [-1.6, 3.4, 14.89], [-1.6, 2.26, 16.49], [0.0, 5.66, 16.49], [0.0, 4.53, 18.09], [-1.6, 3.4, 18.09], [-1.6, 2.26, 19.69], [0.0, 5.66, 19.69], [0.0, 4.53, 21.29], [-1.6, 3.4, 21.29], [-1.6, 2.26, 22.91], [-0.0, 5.66, 22.91], [-0.0, 4.53, 24.54], [-1.6, 3.4, 24.52], [-1.59, 2.26, 26.14], [0.01, 5.67, 26.19], [0.08, 4.51, 27.8], [-1.61, 3.49, 27.7], [0.73, 3.17, 53.8], [-2.93, 7.8, 53.74], [-4.87, 5.08, 53.74], [-3.45, 2.73, 53.59], [-0.3, 0.5, 51.56], [-2.95, 5.77, 51.63], [-0.03, 5.09, 51.71], [-1.34, 3.25, 51.71], [-3.29, 2.62, 49.57], [-2.92, 7.75, 49.43], [-4.81, 5.1, 49.44], [0.47, 3.36, 49.3], [-2.73, 5.62, 47.37], [0.28, 5.49, 47.24], [-1.61, 2.83, 47.24], [-0.08, 0.35, 47.09], [-3.48, 2.74, 45.04], [0.28, 3.49, 45.04], [-3.24, 7.35, 45.04], [-4.5, 5.49, 45.04], [-0.08, 0.35, 42.98], [0.28, 5.48, 42.84], [-1.61, 2.83, 42.84], [-2.73, 5.62, 42.7], [0.47, 3.36, 40.78], [-2.92, 7.75, 40.64], [-4.81, 5.1, 40.64], [-3.28, 2.62, 40.5], [-0.28, 0.47, 38.44], [-2.93, 5.75, 38.44], [-0.04, 5.08, 38.44], [-1.3, 3.23, 38.44], [-3.28, 2.62, 36.39], [-2.92, 7.75, 36.24], [-4.81, 5.1, 36.25], [0.47, 3.36, 36.11], [-2.72, 5.61, 34.22], [0.26, 5.49, 34.02], [-1.62, 2.83, 34.02], [-0.09, 0.37, 33.94], [-3.53, 2.78, 31.84], [0.3, 3.45, 31.84], [-3.24, 7.36, 31.97], [-4.49, 5.51, 31.9], [-0.0, 0.28, 29.86], [0.22, 5.36, 29.66], [-1.59, 2.56, 29.69], [-2.68, 5.84, 29.6]], "largest_force_eV_per_A": 0.08}, "notes_on_the_results": {"warnings": ["Alone, the slab of CaP has states deep in its gap, as a face that isn't fully reconstructed does. Its bare levels, the dipole and the work may therefore be far from a real surface's."]}, "run_times": ["structure search with the learned potential PET-MAD and D3 (132 atoms): 353 s on 16 vCPUs (AMD EPYC).", "r²SCAN+rVV10 potentials and edges of a bulk crystal in our DFT code, 2 runs (2 to 12 atoms): 6 s each on 16 vCPUs (AMD EPYC, Intel Xeon).", "HSE06 band edges of a bulk crystal in our DFT code, 2 runs (2 to 12 atoms): 7 to 13 s each on 16 vCPUs (AMD EPYC, Intel Xeon).", "r²SCAN+rVV10 relaxation of a slab in our DFT code, 3 runs (48 to 132 atoms): 117 to 397 s each on 16 vCPUs (AMD EPYC, Intel Xeon).", "r²SCAN+rVV10 single point of a slab in our DFT code, 3 runs (48 to 132 atoms): 29 to 180 s each on 16 vCPUs (AMD EPYC, Intel Xeon)."]}